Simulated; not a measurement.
{"property": "cleavage with guests", "host": "RuAl", "host_structure": "B2", "plane": "(1 1 0)", "guest": "Hf on Ru sites", "coverage": "1.99 per nm², which is 1 in 4 of the plane's own cells", "series": ["The cleavage of B2 RuAl on (1 1 0), with guests on Ru sites, 1 in 4 cells", "The cleavage of B2 RuAl on (1 1 0), with Hf on Ru sites"], "definition": "The guests lie in an ordered sheet at the cut. The work of separation is the energy to part the crystal at a cut, per unit area, and so is the sum of the two new faces' energies. The rigid one moves the two sides apart with no atom relaxed, and the traction is its slope with the opening. The relaxed work's change for each guest is the guest's energy on the new face less that in the crystal, which is the segregation energy in Rice and Wang's theory of embrittlement. A negative one weakens the crystal. The number of guests is fixed, as in a fast fracture, and every cell is neutral. The relaxed work takes them from their lowest form in the crystal to their lowest on a face, and the rigid one parts the crystal as it has relaxed around them. The rigid values are those of one cut. The cut one layer further along, or one that leaves the guests on the other half, can be weaker. Other defects of the same atoms in the crystal, such as an interstitial guest beside a vacancy, weren't searched, and may be lower. The z axis is the plane's normal, so a slab's upper face is (1 1 0).", "method": "r²SCAN in VASP 6.6.1 (a patched build), on 56 sites that are 14.8 Å thick, in a cell of 7.30 × 7.30 Å at 71°, with about 12.5 Å of vacuum once they're apart. The learned potential PET-MAD ranked the plane's cuts, of which r²SCAN's lowest was taken, and searched the clean faces for a reconstruction in this cell. It then relaxed the guest from the faces' outermost Ru sites, and from each sort of Ru site in the crystal, in 23 relaxations. r²SCAN relaxed the lowest forms, and every value and structure here is DFT's. In the crystal the plane's lattice and the cell's lean were held, and its height relaxed on the coarser mesh, so the traction at no opening isn't quite zero. Moments were tried with the guest in the crystal. In the guest's relaxations, the host's own atoms were given moments only on a face whose clean form has some. Proposed forms in which a layer peels off were left out, since in a metastable crystal they begin another phase. So were clean faces on which the search's heat or hard shakes had put an atom on another element's site, or sunk one metal below another, which takes diffusion. The slab's middle, with 8 of its atoms, was held as in the crystal. The rest was relaxed on 12 k-points, and the energy is on 32 k-points, with Methfessel–Paxton smearing of 0.2 eV and, where its faces differ, a dipole correction. A relaxation had that only if the slab has a gap and its two vacuum levels differ by over 1 eV. The closed cell has the same points in the plane, and its cut was opened by lengthening its third vector, with fewer points along that as it opens, which can move the curve's tail by up to 3% of the work. All values are from plane waves to 600 eV and the PAW datasets Ru_sv_GW, Al and Hf_sv_GW. Stresses were corrected for the basis's Pulay stress. Moments, parallel on each face, were tried on any d elements among the atoms that lose bonds. A magnetic state is given if it's over 4 meV lower, so where moments are just setting in, a traction can be too high by a few per cent of the peak. PBEsol, RPBE and r²SCAN+rVV10 repeated the key energies, and the traction at r²SCAN's peak, as single points on its structures, strained to their own lattices, but for r²SCAN+rVV10, which is on r²SCAN's. The other functionals had the starting moments of r²SCAN's magnetic states, and tried no others. Bader's charges are from critic2. Neighbours are listed out to 3.15 Å, or to 1.22 times the nearest one's distance if that is more, and gaps are those on the k-mesh. There is no spin–orbit coupling, zero-point motion or temperature.", "known_errors": "Values of this sort haven't been checked against measurements. In a few tests, a finer k-mesh, a thicker slab or single points in a second code, our DFT code, moved a guest's change in the relaxed work by about 0.01 eV, or under 1% of its cell's work. A harder search of 9 random cases moved none by over 0.01 eV. Those forms are included, but a face, or a guest on a site, may have a lower one too. The changes in the rigid work and the traction depend far more on the guest's form, and on how it lies to the cut: with N in AlN, two equally low forms give the first as 0.0 and −1.0 eV. ", "doubts": ["Some of these results are doubtful; see the notes after them."], "change_in_the_relaxed_work_eV_per_guest": {"r2SCAN": -0.63, "PBEsol": -0.82, "RPBE": -0.63, "r2SCAN+rVV10": -0.68}, "agreement_on_that_change": "The methods agree on the sign. They span 0.19 eV, or 28% of their mean size.", "change_in_the_relaxed_work_percent": {"r2SCAN": -4.1, "PBEsol": -5.2, "RPBE": -4.8, "r2SCAN+rVV10": -4.0}, "change_in_the_rigid_work_eV_per_guest": {"r2SCAN": -0.21, "PBEsol": -0.28, "RPBE": -0.2, "r2SCAN+rVV10": -0.23}, "change_in_the_peak_traction_percent": {"r2SCAN": -5.2, "PBEsol": -4.1, "RPBE": -4.1, "r2SCAN+rVV10": -5.0}, "agreement_on_the_traction's_change": "The methods agree on the sign. They span 1.1 percentage points, or 24% of their mean size.", "relaxed_work_of_separation_J_per_m2": {"with_guests": {"r2SCAN": 4.67, "PBEsol": 4.8, "RPBE": 3.93, "r2SCAN+rVV10": 5.22}, "clean": {"r2SCAN": 4.87, "PBEsol": 5.06, "RPBE": 4.12, "r2SCAN+rVV10": 5.44}}, "peak_traction_GPa": {"with_guests": {"r2SCAN": 33.5, "PBEsol": 33.5, "RPBE": 28.9, "r2SCAN+rVV10": 34.8}, "clean": {"r2SCAN": 35.3, "PBEsol": 34.9, "RPBE": 30.1, "r2SCAN+rVV10": 36.6}}, "cut": {"bonds_broken_in_the_cell": "16 Ru–Al of 2.58 Å, 8 Ru–Ru of 2.98 Å, 8 Al–Al of 2.98 Å", "outermost_atoms": "4 Ru + 4 Al on both faces", "gap_between_its_atomic_planes_ang": 2.11}, "perfect_crystal_r2SCAN": {"space_group": "Pm-3m (221)", "conventional_cell_to_which_the_indices_refer": {"a_ang": 2.981}, "atoms": [{"element": "Ru", "neighbours_ang": "8 Al at 2.582, 6 Ru at 2.981", "bader_charge_e": -2.05}, {"element": "Al", "neighbours_ang": "8 Ru at 2.582, 6 Al at 2.981", "bader_charge_e": 2.05}]}, "guest_in_the_crystal_r2SCAN": {"distance_from_the_cut's_middle_ang": 1.07, "neighbours_ang": "2 Ru at 2.757, 4 Al at 2.811, 4 Al at 2.822, 4 Ru at 2.856", "bader_charge_e": 1.3, "expansion_along_the_normal_ang": 0.12, "starts_on_the_coarser_mesh": [{"start": "one of the search's", "ended": "as the one given"}], "structure": {"cell_ang": [[5.962, -4.216, 0.0], [5.962, 4.216, 0.0], [0.0, -2.108, 14.874]], "atoms_ang": ["Ru 0.000 2.016 0.955", "Al -1.592 -0.002 1.267", "Ru 0.000 4.213 3.191", "Al -1.479 2.095 3.170", "Ru 0.000 6.321 5.305", "Al -1.463 4.218 5.349", "Ru 0.000 8.434 7.444", "Al -1.481 6.325 7.411", "Ru 0.000 10.542 9.558", "Al -1.477 8.422 9.574", "Ru 0.000 12.739 11.794", "Al -1.487 10.540 11.673", "Al -1.610 12.451 13.814", "Ru 2.980 2.107 1.082", "Al 1.592 -0.002 1.267", "Ru 2.933 4.215 3.269", "Al 1.479 2.095 3.170", "Ru 2.983 6.323 5.307", "Al 1.463 4.218 5.349", "Ru 2.983 8.432 7.442", "Al 1.481 6.325 7.411", "Ru 2.933 10.540 9.480", "Al 1.477 8.422 9.574", "Ru 2.980 12.648 11.667", "Al 1.487 10.540 11.673", "Ru 2.757 14.755 13.811", "Al 1.610 12.451 13.814", "Ru 5.962 2.196 0.962", "Al 4.475 0.000 1.076", "Ru 5.962 4.215 3.232", "Al 4.485 2.117 3.175", "Ru 5.962 6.327 5.292", "Al 4.481 4.214 5.338", "Ru 5.962 8.428 7.457", "Al 4.498 6.322 7.400", "Ru 5.962 10.540 9.517", "Al 4.483 8.444 9.579", "Ru 5.962 12.559 11.787", "Al 4.370 10.541 11.482", "Ru 5.962 14.755 13.811", "Al 4.351 12.843 13.809", "Ru 8.944 2.107 1.082", "Al 7.448 0.000 1.076", "Ru 8.990 4.215 3.269", "Al 7.439 2.117 3.175", "Ru 8.941 6.323 5.307", "Al 7.443 4.214 5.338", "Ru 8.941 8.432 7.442", "Al 7.425 6.322 7.400", "Ru 8.990 10.540 9.480", "Al 7.441 8.444 9.579", "Ru 8.944 12.648 11.667", "Al 7.554 10.541 11.482", "Ru 9.167 14.755 13.811", "Al 7.572 12.843 13.809", "Hf 0.000 14.755 13.811"]}}, "guest_on_a_face_r2SCAN": {"face": "upper", "height_over_the_host's_outermost_atom_ang": -0.04, "neighbours_ang": "3 Ru at 2.714, 2 Al at 2.806, 1 Ru at 2.833, 4 Al at 2.853", "bader_charge_e": 1.26, "moment_muB": 0.01, "work_function_eV": {"upper_face": 4.52, "lower_face": 4.79}, "moment_muB_per_cell": 1.79, "starts_on_the_coarser_mesh": [{"start": "one of the search's", "ended": "as the one given"}, {"start": "one of the search's", "energy_eV": 0.0}], "structure": {"cell_ang": [[5.962, -4.216, 0.0], [5.962, 4.216, 0.0], [0.0, 0.0, 25.1]], "atoms_ang": ["Ru 0.000 2.110 6.252", "Al -1.490 0.006 6.291", "Ru 0.000 4.218 8.370", "Al -1.489 2.109 8.354", "Ru 0.000 6.324 10.467", "Al -1.487 4.219 10.470", "Ru 0.000 8.431 12.574", "Al -1.490 6.324 12.574", "Ru 0.000 10.538 14.696", "Al -1.473 8.419 14.713", "Ru 0.000 12.753 16.971", "Al -1.465 10.536 16.813", "Al -1.624 12.441 18.939", "Ru 2.989 2.110 6.261", "Al 1.491 0.006 6.291", "Ru 2.981 4.217 8.374", "Al 1.490 2.109 8.354", "Ru 2.984 6.324 10.458", "Al 1.488 4.219 10.470", "Ru 2.981 8.431 12.574", "Al 1.491 6.324 12.574", "Ru 2.936 10.538 14.653", "Al 1.473 8.419 14.713", "Ru 2.990 12.642 16.801", "Al 1.466 10.536 16.813", "Ru 2.715 14.777 18.898", "Al 1.625 12.441 18.939", "Ru 5.962 2.110 6.263", "Al 4.472 -0.002 6.291", "Ru 5.962 4.216 8.370", "Al 4.476 2.109 8.365", "Ru 5.962 6.324 10.453", "Al 4.475 4.213 10.469", "Ru 5.962 8.431 12.574", "Al 4.472 6.324 12.574", "Ru 5.962 10.539 14.670", "Al 4.486 8.440 14.712", "Ru 5.962 12.500 17.025", "Al 4.384 10.522 16.619", "Ru 5.962 14.759 18.951", "Al 4.309 12.896 18.973", "Ru 8.935 2.110 6.261", "Al 7.453 -0.002 6.291", "Ru 8.943 4.217 8.374", "Al 7.449 2.109 8.365", "Ru 8.940 6.324 10.458", "Al 7.450 4.213 10.469", "Ru 8.943 8.431 12.574", "Al 7.453 6.324 12.574", "Ru 8.989 10.538 14.653", "Al 7.439 8.440 14.712", "Ru 8.934 12.642 16.801", "Al 7.541 10.522 16.619", "Ru 9.210 14.777 18.898", "Al 7.616 12.896 18.973", "Hf 0.000 14.792 18.938"]}}, "clean_slab_r2SCAN": {"work_function_eV": 4.8, "moment_muB_per_cell": 2.61, "largest_move_from_the_crystal's_sites_ang": 0.04}, "rigid_opening_with_guests_r2SCAN": {"columns": ["opening_ang", "energy_J_per_m2", "traction_GPa", "largest_moment_muB"], "rows": ["0 | 0.0 | 0.02 | –", "0.25 | 0.367 | 25.6 | –", "0.45 | 0.964 | 32.7 | 0.24", "0.56 | 1.328 | 33.5 | 0.34", "0.65 | 1.628 | 33.1 | 0.4", "0.9 | 2.407 | 28.8 | 0.49", "1.4 | 3.544 | 17.1 | 0.51", "2.2 | 4.403 | 6.14 | 0.47", "apart | 4.81 | – | 0.49"]}, "rigid_opening_clean_r2SCAN": {"columns": ["opening_ang", "energy_J_per_m2", "traction_GPa", "largest_moment_muB"], "rows": ["0 | 0.0 | 0.04 | –", "0.25 | 0.389 | 27.1 | –", "0.45 | 1.019 | 34.6 | –", "0.53 | 1.299 | 35.3 | –", "0.65 | 1.712 | 34.2 | 0.27", "0.9 | 2.511 | 29.4 | 0.34", "1.4 | 3.653 | 16.9 | 0.35", "2.2 | 4.492 | 5.88 | 0.33", "apart | 4.876 | – | 0.32"]}, "notes_on_the_results": {"doubts": ["From either of two starts, a single point for PBEsol's value kept under half the moments of the state that it repeats, so it may be another magnetic state's.", "From either of two starts, a single point for RPBE's value kept under half the moments of the state that it repeats, so it may be another magnetic state's.", "r²SCAN gave the host's atoms at the faces moments of up to 0.49 μB, though the crystal isn't a magnet. It tends to overstate metals' magnetism."]}, "run_times": ["r²SCAN relaxation of the crystal, in VASP (2 atoms): 242 s on 16 vCPUs (AMD EPYC).", "a search of cuts and their faces on the learned potential PET-MAD (14 atoms): 96 s on 16 vCPUs (AMD EPYC).", "r²SCAN relaxation of a slab, in VASP, 2 runs (14 atoms): 678 to 755 s each on 16 vCPUs (AMD EPYC, Intel Xeon).", "r²SCAN relaxation of a slab, from a shake, in VASP (14 atoms): 1,520 s on 16 vCPUs (AMD EPYC).", "a search of faces in a wider cell on the learned potential PET-MAD (56 atoms): 302 s on 16 vCPUs (AMD EPYC).", "r²SCAN relaxation of a slab, in VASP, 6 runs (56 atoms): 3,679 to 10,817 s each on 32 vCPUs (AMD EPYC, Intel Xeon).", "r²SCAN relaxation of a slab, from a shake, in VASP (56 atoms): 13,866 s on 32 vCPUs (AMD EPYC).", "a search of a guest's sites on the learned potential PET-MAD (56 atoms): 117 s on 16 vCPUs (AMD EPYC).", "r²SCAN single point of the closed cell, in VASP, 3 runs (56 atoms): 1,090 to 3,694 s each on 32 vCPUs (AMD EPYC).", "r²SCAN single point of a slab, in VASP, 6 runs (56 atoms): 4,129 to 11,036 s each on 32 vCPUs (AMD EPYC, Intel Xeon).", "r²SCAN single point of a partly opened cut, in VASP, 14 runs (56 atoms): 2,620 to 9,439 s each on 32 vCPUs (AMD EPYC, Intel Xeon).", "PBEsol relaxation of the crystal, in VASP (2 atoms): 28 s on 16 vCPUs (AMD EPYC).", "PBEsol single point of the closed cell, in VASP, 2 runs (56 atoms): 920 to 1,124 s each on 32 vCPUs (AMD EPYC).", "PBEsol single point of a slab, in VASP, 8 runs (56 atoms): 2,849 to 6,394 s each on 32 vCPUs (AMD EPYC, Intel Xeon).", "PBEsol single point of a partly opened cut, in VASP, 3 runs (56 atoms): 1,486 to 4,482 s each on 32 vCPUs (AMD EPYC).", "RPBE relaxation of the crystal, in VASP (2 atoms): 31 s on 16 vCPUs (AMD EPYC).", "RPBE single point of the closed cell, in VASP, 2 runs (56 atoms): 760 to 1,352 s each on 32 vCPUs (AMD EPYC, Intel Xeon).", "RPBE single point of a slab, in VASP, 8 runs (56 atoms): 4,161 to 8,494 s each on 32 vCPUs (AMD EPYC, Intel Xeon).", "RPBE single point of a partly opened cut, in VASP, 3 runs (56 atoms): 1,496 to 5,654 s each on 32 vCPUs (AMD EPYC).", "r²SCAN+rVV10 single point of the closed cell, in VASP, 2 runs (56 atoms): 1,974 to 2,392 s each on 32 vCPUs (AMD EPYC, Intel Xeon).", "r²SCAN+rVV10 single point of a slab, in VASP, 6 runs (56 atoms): 3,779 to 9,535 s each on 32 vCPUs (AMD EPYC, Intel Xeon).", "r²SCAN+rVV10 single point of a partly opened cut, in VASP, 2 runs (56 atoms): 1,692 to 3,775 s each on 32 vCPUs (AMD EPYC, Intel Xeon).", "r²SCAN relaxation of the crystal with its guest, in VASP (56 atoms): 6,134 s on 32 vCPUs (Intel Xeon).", "r²SCAN trial of moments, in VASP (56 atoms): 2,502 s on 32 vCPUs (Intel Xeon)."]}